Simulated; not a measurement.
{"formula": "RaGa2Se4", "space_group": "Cccm", "property": "orbital make-up of the electronic states", "method": {"name": "r²SCAN+rVV10, with Löwdin's projections of the states", "program": "our DFT code", "known_error": "In our tests on 61 crystals, our DFT code and VASP agreed within 0.05 eV on a centre and 1 point on a share nine times in ten, but another choice of orbitals often changes a share by 10 to 60% of itself, and typically moves a centre by 0.1 eV, or by 0.3 for an early metal's d and 0.7 for a metal's p."}, "notes": ["Our DFT code projects the states on free atoms' orbitals, made orthogonal by Löwdin's method, and our own script averages over energy, so counts and shares are approximate.", "A shell's centre is the mean energy of the middle 80% of its filled states, over all its element's atoms, and its marks are the means around their 10% and 90% points. Its count includes its share of the bonds, so a formally empty shell has one too.", "Energies are from the valence-band top, and states are counted down to −17 eV. A shell may have gaps between its marks, so its centre is a mean and needn't be a level. Weight in a distant band can pull a mark far out, and the centre too.", "The shares of the highest filled and the lowest empty state are means over any states that are degenerate with them. Those within 0.3 eV can differ, since a flatter band nearby can outweigh that state.", "The rest of the states lies in shells that aren't named, such as most elements' outer s, or in no orbital, as between the atoms. Most metals' empty p shells aren't projected on, so their neighbours' counts and shares take in part of that weight.", "The empty d shell of Ra is projected on for the shares, and not for the counts.", "The d shell of Ra is wide enough to take in part of the neighbours' states, so its weight in the filled states can be too high.", "These states are calculated without spin–orbit coupling, which would split Se 4p.", "The remaining notes are on the crystal's structure and ground state.", "Nearly all the compounds of Ra from which the hull is built are copies of like elements' compounds, so a missing competing phase is likelier than usual.", "The gap in r²SCAN+rVV10 is typically 20 to 30% too narrow, by our tests.", "With spin–orbit coupling a gap in r²SCAN+rVV10 is usually too narrow, so it needn't be nearer the real one than the gap without."], "structure": {"cell": {"a": 6.272, "b": 11.544, "c": 11.594}, "sites": [["Ra", "4a", 0, 0, 0.25], ["Ga", "8l", 0.0005, 0.2561, 0], ["Se", "8k", 0.25, 0.25, 0.1592], ["Se", "8l", 0.2423, 0.9096, 0]], "relaxed_in": "r²SCAN+rVV10", "starting_structure": "a guess, made by putting other elements into another crystal's structure, with its cell estimated from like compounds, by learned potentials and a fit to DFT's volumes"}, "values": {"filled_shells": {"Ga 4s": {"electrons_per_atom": 1.0, "centre_eV": -6.5, "lower_mark_eV": -13.0, "upper_mark_eV": -4.2}, "Ga 4p": {"electrons_per_atom": 1.7, "centre_eV": null, "lower_mark_eV": null, "upper_mark_eV": -1.4}, "Se 4p": {"electrons_per_atom": 4.7, "centre_eV": -1.66, "lower_mark_eV": -4.5, "upper_mark_eV": -0.5}}, "shares_within_0.3_eV_of_the_valence_band_top_percent": {"Se 4p": 95, "Ga 4p": 1, "Ra 6d": 1, "the rest": 3}, "shares_within_0.3_eV_of_the_conduction_band_bottom_percent": {"Ga 4s": 44, "Se 4p": 28, "Ra 6d": 24, "Ga 4p": 1, "the rest": 4}, "shares_of_the_highest_filled_state_percent": {"Se 4p": 97, "the rest": 3}, "shares_of_the_lowest_empty_state_percent": {"Ga 4s": 45, "Se 4p": 26, "Ra 6d": 25, "the rest": 3}}, "ground_state": {"method": "r²SCAN+rVV10", "program": "our DFT code", "energy_above_hull_meV_per_atom": 0, "magnetic_order": "none"}, "notes_on_the_results": {"notes": ["Part of Ga 4p lies far down, among the s bands, which pull its lower mark down to −12.4 eV, and can pull its centre too, which comes out at −5.33 eV, so neither is given as a value."]}, "run_times": {"this_property": ["Our DFT code, r²SCAN+rVV10 single point with density of states, 2 runs (14 atoms, 75 k-points, 500-point k-mesh for the density of states): 26 to 61 s each on 16 vCPUs.", "Of these, the runs added for the analysis of the shells (methods run: r²SCAN+rVV10) used 16 vCPU-minutes.", "Of these, the runs added for the analysis of the band edges (methods run: r²SCAN+rVV10) used 6.9 vCPU-minutes.", "A calculation may also rest on runs that weren't added for it."]}}